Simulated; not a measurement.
{"material": "I4₁/a SrWO₄(001) on Cmcm InPO₄(011)", "family": "junctions of semiconductors and insulators", "design": {"substrate": "InPO4", "film": "SrWO4", "fit": 1}, "method": "One abrupt interface between two stoichiometric slabs in vacuum, at 0 K, with the film strained to the substrate. Indices are on the axes of each space group's standard setting. Each crystal was relaxed beforehand in r²SCAN+rVV10 in VASP. The learned potential PET-MAD ranked its faces and endings, and with D3 chose the arrangement, and but for magnetic metals and some other magnets set the film's thinning and inner displacements and each slab's far face, which DFT holds as they are. r²SCAN+rVV10 in our DFT code (PAW, 480 eV, dipole correction) relaxed up to 6 Å on each side of the interface, and the same atoms of each slab alone, for up to three pairs of endings. The values are those of the pair with the highest work of separation less the cost of its two cuts, which is the potential's less what the bare slabs gain in DFT. Band edges are those of the unstrained bulk crystals in HSE06, plus any spin–orbit shift from r²SCAN in VASP, lined up by the atoms' potentials in each slab's middle, and followed to the interface along any field there.", "check_against_measurements": {"summary": "The valence offsets were compared with published measurements on 103 pairs, whatever face was measured, and the conduction offsets on 40, many of them derived from measured gaps. They were 0.91 and 0.93 eV off (root mean square). Half of the valence offsets were within 0.38 eV, but 19 missed by over 1 eV, and the worst by 3.9 eV. Sorted afterwards, those with a face that is said to be made neutral by a partly filled plane, or with a warning of a field, did no better than predicting no change, and those with a gap of over 6 eV were about 1.2 eV off. The work and the dipole are unchecked. About a fifth of the library was added after this comparison: most of its magnets, ordered alloys and semimetals, every crystal of over 24 atoms, and those with Pr, Nd or a noble gas.", "properties": {"valence offset": {"bar": "missed, with a mean error in a change of 0.92 eV, against a bar of 0.35 and 1.76 for predicting no change", "least_change_taken_as_resolved": "0.95 eV"}, "conduction offset": {"bar": "missed, with a mean error in a change of 0.70 eV, against a bar of 0.35 and 1.42 for predicting no change", "least_change_taken_as_resolved": "0.95 eV"}}}, "known_limit": "Our DFT code often warns that a k-mesh, which is shifted off Γ, lacks the crystal's symmetry. For 107 bulk crystals with that warning, the HSE06 gaps were within 0.1 eV of VASP's. Its effect on the slabs is untested.", "warnings": ["Nothing tests how far the two crystals would react in time, or whether this interface could be grown. Other faces, endings or oxygen contents can give very different values."], "substrate": {"formula": "InPO4", "space_group": "Cmcm", "lattice_lengths_A": [5.329, 7.944, 6.783], "face": "(011)", "cells_in_the_ending": 1, "outer_planes_before_relaxing": "O₄, P at 0.6 Å, In₂ at 1.1 Å, P at 1.7 Å", "on_the_relaxed_bare_face": "each element's outermost atom lies at a depth of 0.0 Å for O, 0.7 Å for P and 1.2 Å for In", "hse06_gap_eV": 4.53, "r2scan_rvv10_gap_without_spin_orbit_coupling_eV": 3.34, "spin_orbit_coupling_included": true, "bare_ionisation_energy_eV": 9.28, "bare_electron_affinity_eV": 4.75}, "film": {"formula": "SrWO4", "space_group": "I4_1/a", "lattice_lengths_A": [5.406, 5.406, 11.843], "face": "(001)", "cells_in_the_ending": 1, "outer_planes_before_relaxing": "O₂, SrW at 1.0 Å, O₂ at 2.0 Å, O₂ at 3.0 Å", "on_the_relaxed_bare_face": "each element's outermost atom lies at a depth of 0.0 Å for O, 1.0 Å for Sr and 1.0 Å for W", "note": "The lattice lengths are the unstrained crystal's, and the bare levels the strained film's.", "hse06_gap_eV": 5.95, "r2scan_rvv10_gap_without_spin_orbit_coupling_eV": 4.91, "spin_orbit_coupling_included": true, "bare_ionisation_energy_eV": 8.3, "bare_electron_affinity_eV": 2.35}, "fit": "2 cells of SrWO₄(001) on 1 of InPO₄(011), with [100] along [100], in 55.7 Å² and 168 atoms; the film is strained by −1.4% and −3.4% in the plane and +2.4% along its normal", "values": {"valence_offset_eV": -0.03, "conduction_offset_eV": 1.39, "work_of_separation_J_per_m2": 1.18, "shortest_distance_across_A": 2.08, "interface_dipole_eV": -1.01, "alignment": "between types I and II, as the two valence edges are nearly level"}, "standard_errors": {}, "definitions": {"valence_offset_eV": "The film's valence edge less the substrate's.", "conduction_offset_eV": "The film's conduction edge less the substrate's.", "work_of_separation_J_per_m2": "The energy to part the interface into two relaxed slabs, with the film still strained.", "shortest_distance_across_A": "The shortest distance between an atom of the substrate and one of the film.", "interface_dipole_eV": "How far joining raises the film's levels against the substrate's, from where a common vacuum level puts them."}, "search": ["the learned potential PET-MAD, with D3's dispersion, relaxed 32 placings, and has a work of separation of 1.15 J/m² for this one", "InPO₄ ends, before relaxing and in one cell of its face, in O₄, P at 0.6 Å, In₂ at 1.1 Å, P at 1.7 Å", "SrWO₄ ends, before relaxing and in one cell of its face, in O₂, SrW at 1.0 Å, O₂ at 2.0 Å, O₂ at 3.0 Å"], "other_endings": [], "bonding": "shortest distance across 2.08 Å (O–In, the film's atom first); contacts within 1.17 times their covalent radii and 0.7 Å of both atoms' shortest: O–In 3.6 per nm² at 2.08–2.13 Å, W–O 1.8 per nm² at 2.28 Å, Sr–O 5.4 per nm² at 2.51–2.85 Å, Sr–P 1.8 per nm² at 3.17 Å", "structure": {"cell_A": [[5.329, 0.0, 0.0], [0.0, 10.446, 0.0], [0.0, 0.0, 53.76]], "symbols": "O O O O P In In P O O O O O O O O P In In P O O O O O O O O P In In P O O O O O O O O P In In P O O O O O O O O P In In P O O O O O O O O P In In P O O O O O O O O P In In P O O O O O O Sr W O O O O Sr W O O O O Sr W O O O O Sr W O O O O Sr W O O O O Sr W O O O O Sr W O O O O Sr W O O O O Sr W O O O O Sr W O O O O Sr W O O O O Sr W O O O O Sr W O O O O Sr W O O", "substrate_atoms": 84, "positions_from_the_learned_potential_A": [[1.26, 1.24, 7.48], [4.07, 1.23, 7.47], [0.01, 9.51, 7.54], [5.33, 4.18, 7.32], [0.0, 0.57, 8.02], [2.67, 2.31, 8.53], [0.0, 7.88, 8.7], [0.0, 4.44, 8.76], [5.33, 0.65, 9.55], [5.32, 5.96, 9.19], [4.04, 3.84, 9.48], [1.3, 3.84, 9.48], [3.93, 8.65, 10.1], [1.4, 8.66, 10.09], [2.66, 6.53, 10.15], [2.66, 1.14, 10.26], [2.67, 7.94, 10.68], [0.0, 9.95, 11.23], [2.67, 4.65, 11.05], [2.66, 1.43, 11.73], [2.66, 8.18, 12.16], [2.66, 2.89, 12.13], [1.4, 0.75, 12.35], [3.93, 0.75, 12.35], [1.28, 5.57, 12.6], [4.05, 5.57, 12.6], [5.33, 3.45, 12.74], [0.0, 8.59, 12.81], [0.0, 4.89, 13.21], [2.66, 6.86, 13.76], [0.0, 1.64, 13.76], [0.0, 8.83, 14.31], [0.0, 5.13, 14.7], [0.0, 10.27, 14.78], [4.06, 8.14, 14.9], [1.27, 8.14, 14.9], [3.94, 2.56, 15.2], [1.39, 2.56, 15.2], [2.66, 0.43, 15.32], [2.66, 5.57, 15.39], [2.66, 1.87, 15.79], [0.0, 3.84, 16.34], [2.66, 9.06, 16.34], [2.66, 5.81, 16.89], [2.66, 2.11, 17.28], [2.66, 7.25, 17.36], [1.39, 5.12, 17.48], [3.94, 5.12, 17.48], [1.27, 9.98, 17.78], [4.06, 9.98, 17.78], [0.0, 7.86, 17.9], [0.0, 2.55, 17.97], [0.0, 9.29, 18.37], [2.66, 0.82, 18.92], [0.0, 6.04, 18.92], [0.0, 2.79, 19.46], [0.01, 9.56, 19.86], [0.0, 4.23, 19.94], [4.05, 2.1, 20.06], [1.27, 2.09, 20.06], [3.94, 6.96, 20.34], [1.39, 6.95, 20.36], [2.66, 4.81, 20.46], [2.68, 9.99, 20.59], [2.67, 6.25, 20.94], [5.32, 8.25, 21.45], [2.64, 3.02, 21.51], [2.66, 10.22, 22.08], [2.71, 6.45, 22.43], [2.65, 1.21, 22.57], [1.38, 9.52, 22.65], [3.92, 9.51, 22.69], [1.25, 3.84, 23.04], [4.04, 3.86, 22.98], [5.29, 1.72, 23.21], [0.13, 6.99, 23.04], [5.29, 3.19, 23.66], [2.68, 5.18, 24.11], [0.0, 10.35, 24.11], [5.3, 7.11, 24.53], [5.2, 3.39, 25.14], [0.11, 8.54, 25.12], [3.91, 6.65, 24.97], [1.09, 6.25, 25.2], [4.9, 3.66, 46.44], [3.26, 6.51, 46.44], [1.42, 5.08, 45.49], [4.09, 7.69, 45.43], [2.8, 3.3, 44.49], [0.05, 6.86, 44.5], [0.02, 4.29, 43.48], [2.82, 5.87, 43.48], [1.42, 2.46, 42.48], [4.08, 5.08, 42.5], [3.32, 3.83, 41.49], [4.85, 6.32, 41.49], [2.2, 6.31, 40.46], [0.65, 3.84, 40.45], [4.08, 7.69, 39.44], [1.42, 5.08, 39.44], [0.14, 5.81, 38.43], [2.7, 4.34, 38.43], [2.7, 6.95, 37.42], [0.14, 3.2, 37.42], [4.08, 5.08, 36.41], [1.42, 7.69, 36.41], [0.65, 6.45, 35.4], [2.2, 3.7, 35.39], [4.86, 3.7, 34.39], [3.31, 6.45, 34.39], [1.42, 5.08, 33.38], [4.09, 7.69, 33.37], [2.81, 3.2, 32.37], [0.03, 6.95, 32.37], [0.09, 4.35, 31.39], [2.74, 5.81, 31.41], [1.44, 2.47, 30.3], [4.09, 5.11, 30.48], [3.46, 3.83, 29.43], [4.71, 6.46, 29.52], [1.94, 6.28, 28.05], [1.01, 3.57, 28.16], [3.95, 7.62, 27.33], [1.17, 4.98, 27.09], [4.76, 5.32, 27.05], [2.41, 4.2, 25.93], [4.9, 8.88, 46.44], [3.26, 1.29, 46.44], [1.42, 10.3, 45.49], [4.09, 2.47, 45.43], [2.8, 8.52, 44.49], [0.05, 1.63, 44.5], [0.02, 9.51, 43.48], [2.82, 0.64, 43.48], [1.42, 7.69, 42.48], [4.08, 10.3, 42.5], [3.32, 9.05, 41.49], [4.85, 1.1, 41.49], [2.2, 1.09, 40.46], [0.65, 9.06, 40.45], [4.08, 2.46, 39.44], [1.42, 10.3, 39.44], [0.14, 0.59, 38.43], [2.7, 9.56, 38.43], [2.7, 1.73, 37.42], [0.14, 8.42, 37.42], [4.08, 10.3, 36.41], [1.42, 2.46, 36.41], [0.65, 1.22, 35.4], [2.2, 8.92, 35.39], [4.86, 8.92, 34.39], [3.31, 1.22, 34.39], [1.42, 10.3, 33.38], [4.09, 2.46, 33.37], [2.81, 8.42, 32.37], [0.03, 1.73, 32.37], [0.05, 9.57, 31.25], [2.85, 0.61, 31.3], [1.42, 7.66, 30.28], [4.09, 10.31, 30.27], [3.28, 9.05, 29.31], [4.84, 1.12, 29.25], [2.21, 1.11, 28.21], [0.62, 9.03, 28.2], [4.02, 2.74, 27.23], [1.41, 10.31, 27.23], [0.23, 0.66, 26.09], [2.7, 9.61, 26.26]], "relaxed_positions_A": [[1.26, 1.24, 7.48], [4.07, 1.23, 7.47], [0.01, 9.51, 7.54], [5.33, 4.18, 7.32], [0.0, 0.57, 8.02], [2.67, 2.31, 8.53], [0.0, 7.88, 8.7], [0.0, 4.44, 8.76], [5.33, 0.65, 9.55], [5.32, 5.96, 9.19], [4.04, 3.84, 9.48], [1.3, 3.84, 9.48], [3.93, 8.65, 10.1], [1.4, 8.66, 10.09], [2.66, 6.53, 10.15], [2.66, 1.14, 10.26], [2.67, 7.94, 10.68], [0.0, 9.95, 11.23], [2.67, 4.65, 11.05], [2.66, 1.43, 11.73], [2.66, 8.18, 12.16], [2.66, 2.89, 12.13], [1.4, 0.75, 12.35], [3.93, 0.75, 12.35], [1.28, 5.57, 12.6], [4.05, 5.57, 12.6], [5.33, 3.45, 12.74], [0.0, 8.59, 12.81], [0.0, 4.89, 13.21], [2.66, 6.86, 13.76], [0.0, 1.64, 13.76], [0.0, 8.83, 14.31], [0.0, 5.13, 14.7], [0.0, 10.27, 14.78], [4.06, 8.14, 14.9], [1.27, 8.14, 14.9], [3.94, 2.56, 15.2], [1.39, 2.56, 15.2], [2.66, 0.43, 15.32], [2.66, 5.57, 15.39], [2.66, 1.87, 15.79], [0.0, 3.84, 16.34], [2.66, 9.06, 16.34], [2.66, 5.81, 16.89], [2.66, 2.11, 17.28], [2.66, 7.25, 17.36], [1.39, 5.12, 17.48], [3.94, 5.12, 17.48], [1.27, 9.98, 17.78], [4.06, 9.98, 17.78], [0.0, 7.86, 17.9], [0.0, 2.55, 17.97], [0.0, 9.29, 18.37], [2.66, 0.82, 18.92], [0.0, 6.04, 18.92], [0.0, 2.79, 19.46], [0.0, 9.56, 19.86], [0.01, 4.23, 19.94], [4.05, 2.1, 20.06], [1.27, 2.09, 20.06], [3.93, 6.96, 20.32], [1.4, 6.95, 20.35], [2.66, 4.81, 20.45], [2.68, 9.99, 20.58], [2.67, 6.25, 20.93], [5.31, 8.26, 21.45], [2.64, 3.02, 21.52], [2.65, 10.22, 22.08], [2.71, 6.44, 22.42], [2.66, 1.21, 22.56], [1.36, 9.54, 22.65], [3.91, 9.5, 22.69], [1.26, 3.84, 23.03], [4.05, 3.86, 22.96], [5.3, 1.72, 23.19], [0.14, 6.97, 23.02], [5.3, 3.19, 23.65], [2.7, 5.18, 24.11], [-0.03, 10.36, 24.12], [5.31, 7.11, 24.52], [5.2, 3.39, 25.13], [0.14, 8.53, 25.1], [3.92, 6.66, 24.96], [1.09, 6.24, 25.18], [4.9, 3.66, 46.42], [3.26, 6.51, 46.42], [1.42, 5.08, 45.47], [4.08, 7.69, 45.4], [2.8, 3.3, 44.46], [0.05, 6.86, 44.48], [0.02, 4.29, 43.45], [2.82, 5.87, 43.45], [1.42, 2.47, 42.46], [4.08, 5.08, 42.47], [3.32, 3.83, 41.46], [4.85, 6.32, 41.46], [2.2, 6.31, 40.43], [0.65, 3.84, 40.43], [4.08, 7.69, 39.42], [1.42, 5.08, 39.41], [0.14, 5.81, 38.41], [2.7, 4.34, 38.41], [2.7, 6.95, 37.39], [0.14, 3.2, 37.39], [4.08, 5.08, 36.38], [1.42, 7.69, 36.39], [0.65, 6.45, 35.37], [2.2, 3.7, 35.37], [4.86, 3.7, 34.37], [3.31, 6.45, 34.36], [1.42, 5.08, 33.35], [4.08, 7.69, 33.35], [2.8, 3.2, 32.34], [0.03, 6.95, 32.34], [0.08, 4.34, 31.37], [2.74, 5.81, 31.39], [1.43, 2.46, 30.3], [4.08, 5.1, 30.46], [3.45, 3.83, 29.4], [4.71, 6.44, 29.5], [1.94, 6.25, 28.02], [1.0, 3.54, 28.13], [3.95, 7.62, 27.33], [1.16, 4.96, 27.06], [4.76, 5.31, 27.01], [2.43, 4.18, 25.91], [4.9, 8.88, 46.42], [3.26, 1.29, 46.42], [1.42, 10.3, 45.47], [4.08, 2.47, 45.4], [2.8, 8.53, 44.46], [0.05, 1.63, 44.48], [0.02, 9.51, 43.45], [2.82, 0.64, 43.45], [1.42, 7.69, 42.46], [4.08, 10.3, 42.47], [3.32, 9.05, 41.46], [4.85, 1.1, 41.46], [2.2, 1.09, 40.43], [0.65, 9.06, 40.43], [4.08, 2.46, 39.42], [1.42, 10.3, 39.41], [0.14, 0.59, 38.41], [2.7, 9.57, 38.41], [2.7, 1.73, 37.39], [0.14, 8.42, 37.39], [4.08, 10.3, 36.38], [1.42, 2.47, 36.39], [0.65, 1.23, 35.37], [2.2, 8.92, 35.37], [4.86, 8.92, 34.37], [3.31, 1.23, 34.36], [1.42, 10.3, 33.35], [4.08, 2.47, 33.35], [2.8, 8.42, 32.34], [0.03, 1.73, 32.34], [0.05, 9.56, 31.24], [2.85, 0.62, 31.28], [1.42, 7.66, 30.28], [4.09, 10.31, 30.25], [3.28, 9.04, 29.29], [4.85, 1.1, 29.22], [2.21, 1.09, 28.21], [0.64, 9.01, 28.17], [4.03, 2.71, 27.23], [1.43, 10.3, 27.22], [0.23, 0.67, 26.09], [2.72, 9.62, 26.24]], "largest_force_eV_per_A": 0.041}, "run_times": ["structure search with the learned potential PET-MAD and D3 (168 atoms): 593 s on 16 vCPUs (AMD EPYC).", "r²SCAN+rVV10 potentials and edges of a bulk crystal in our DFT code, 2 runs (12 atoms): 6 to 8 s each on 16 vCPUs (AMD EPYC).", "HSE06 band edges of a bulk crystal in our DFT code, 2 runs (12 atoms): 15 to 18 s each on 16 vCPUs (AMD EPYC, Intel Xeon).", "r²SCAN+rVV10 relaxation of a slab in our DFT code, 3 runs (84 to 168 atoms): 74 to 392 s each on 16 vCPUs (AMD EPYC, Intel Xeon).", "r²SCAN+rVV10 single point of a slab in our DFT code, 3 runs (84 to 168 atoms): 43 to 300 s each on 16 vCPUs (Intel Xeon)."]}